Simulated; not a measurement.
{"title": "Ordered monolayers of R–SO₃H (R = 1H,1H,2H,2H-perfluorodecyl) on bare TiN(100)", "method": "Plane-wave PAW DFT in VASP 6.6.1, at 0 K with no vibrations. rev-vdW-DF2 relaxed the structures, and r²SCAN+rVV10, optB88-vdW and BEEF-vdW are single points on those. The three vdW-DFs use VASP's recommended PAW datasets at 500 eV, and r²SCAN+rVV10 harder ones at 600 eV. The single points have real-space projectors, a dipole correction and on a metal a finer mesh of k-points than the relaxations. Smearing is Gaussian, of 0.15 eV on a metal and otherwise 0.03, and energies are extrapolated to none. At each density, rigid molecules with extended chains were packed from random starts, the learned potential PET-MAD-S with D3 relaxed and varied the best of those, and DFT relaxed the lowest few. The free molecule is the lowest of up to four conformers, with its chain extended.", "known_errors": "This kind of calculation missed our marks against measured monolayers, each of which was compared at its measured density, or else at the one with the lowest energy per molecule. For 33 layers the change of work function was off by 0.5 to 0.6 eV (69 to 87%, by the functional), mostly too negative, which is about as poor as guessing one value. Only 8 of those were measured from a clean face, and there rev-vdW-DF2 was off by 0.4 eV (56%). The tilts of 22 were off by 23° (109%), mostly too large. The thicknesses of 13 were off by 18%, and the densities of 18 by 19%, both mostly too small. The energies are unchecked. A second, harder search of 55 random layers found a packing over 0.1 eV lower for 3 of them, by up to 0.3 eV (16%). It moved their changes of work function, which depend strongly on the packing, by about 0.14 eV (12%) on average, and by up to 1.6 eV. Finer k-points moved 16 layers' energies by at most 0.02 eV (0.3% on average). The layer is a perfect crystal with at most three molecules in its cell, on a flat face. So small a cell can space the heads unevenly, which overstates a layer's crowding. A real layer has disordered chains, domains and pinholes, and may rebuild the face, as thiolates do on Cu, Ag and Au by binding adatoms. The search started from the stated form of the head, with acidic protons free to move, so another form may be lower. No barrier to forming the layer, or to its falling apart, was calculated. The energies leave out the entropy that a gas loses on binding, and any solvent, so they don't by themselves say which density forms. ", "face": {"name": "bare TiN(100)", "made": "The slab was cut from the bulk crystal, with 4 atomic layers. The lowest 2 are held at the bulk's places. It keeps the lattice constants of r²SCAN+rVV10, and was relaxed again in each layer's own cell."}, "molecule": {"formula": "C₁₀H₅F₁₇O₃S", "smiles": "OS(=O)(=O)CCC(F)(F)C(F)(F)C(F)(F)C(F)(F)C(F)(F)C(F)(F)C(F)(F)C(F)(F)F", "R": "1H,1H,2H,2H-perfluorodecyl"}, "equation": "R–SO₃H → RSO₃* + ½ H₂", "notation": "* marks what is on the face, and a negative energy is downhill from the clean face and the gas. A tilt is from the face's normal, and the thickness runs from the clean face's highest atom to each molecule's highest, both other than H, and is averaged over the cell's molecules. The change of work function is that of the vacuum level over the face, against that under the slab.", "layers": [{"molecules_per_nm²": 3.74, "area_per_molecule_Å²": 26.8, "molecules_in_the_cell": 2, "k_points": "7×5", "energy_of_the_equation_per_molecule_eV": {"rev-vdW-DF2": -3.36, "r²SCAN+rVV10": -3.86, "optB88-vdW": -4.07, "BEEF-vdW": -3.35}, "energy_per_area_in_rev-vdW-DF2_eV_per_nm²": -12.6, "change_of_work_function_eV": {"rev-vdW-DF2": 2.24, "r²SCAN+rVV10": 2.41, "optB88-vdW": 2.29, "BEEF-vdW": 2.42}, "work_function_of_the_clean_slab_eV": {"rev-vdW-DF2": 3.18, "r²SCAN+rVV10": 2.78, "optB88-vdW": 3.19, "BEEF-vdW": 3.14}, "tilt_of_each_tail_degrees": [17, 21], "thickness_Å": 15.9, "gauche_bonds_within_the_cell's_tails": 1, "each_molecule's_bonds_to_the_face_Å": ["O–Ti 2.08, O–Ti 2.14", "O–Ti 2.08, O–Ti 2.12"], "packings_relaxed_with_the_potential": 78, "DFT's_other_packings_above_it_eV_per_molecule": [0.08, 0.12]}, {"molecules_per_nm²": 3.2, "area_per_molecule_Å²": 31.2, "molecules_in_the_cell": 2, "k_points": "5×6", "energy_of_the_equation_per_molecule_eV": {"rev-vdW-DF2": -3.32, "r²SCAN+rVV10": -3.83, "optB88-vdW": -4.02, "BEEF-vdW": -3.29}, "energy_per_area_in_rev-vdW-DF2_eV_per_nm²": -10.6, "change_of_work_function_eV": {"rev-vdW-DF2": 2.14, "r²SCAN+rVV10": 2.3, "optB88-vdW": 2.18, "BEEF-vdW": 2.29}, "work_function_of_the_clean_slab_eV": {"rev-vdW-DF2": 3.18, "r²SCAN+rVV10": 2.79, "optB88-vdW": 3.19, "BEEF-vdW": 3.14}, "tilt_of_each_tail_degrees": [35, 39], "thickness_Å": 14.1, "gauche_bonds_within_the_cell's_tails": 0, "each_molecule's_bonds_to_the_face_Å": ["O–Ti 2.10, O–Ti 2.12", "O–Ti 2.12, O–Ti 2.15"], "packings_relaxed_with_the_potential": 80, "DFT's_other_packings_above_it_eV_per_molecule": [0.07, 0.08]}, {"molecules_per_nm²": 2.8, "area_per_molecule_Å²": 35.7, "molecules_in_the_cell": 1, "k_points": "7×8", "energy_of_the_equation_per_molecule_eV": {"rev-vdW-DF2": -3.37, "r²SCAN+rVV10": -3.84, "optB88-vdW": -4.04, "BEEF-vdW": -3.39}, "energy_per_area_in_rev-vdW-DF2_eV_per_nm²": -9.4, "change_of_work_function_eV": {"rev-vdW-DF2": 1.47, "r²SCAN+rVV10": 1.6, "optB88-vdW": 1.52, "BEEF-vdW": 1.62}, "work_function_of_the_clean_slab_eV": {"rev-vdW-DF2": 3.2, "r²SCAN+rVV10": 2.79, "optB88-vdW": 3.19, "BEEF-vdW": 3.15}, "tilt_of_each_tail_degrees": [47], "thickness_Å": 12.9, "gauche_bonds_within_the_cell's_tails": 0, "each_molecule's_bonds_to_the_face_Å": ["O–Ti 2.12, O–Ti 2.15"], "packings_relaxed_with_the_potential": 80, "DFT's_other_packings_above_it_eV_per_molecule": [0.04, 0.16]}], "between_the_densities": {"molecules_per_nm²_with_the_lowest_energy_per_molecule": {"rev-vdW-DF2": 2.8, "r²SCAN+rVV10": 3.74, "optB88-vdW": 3.74, "BEEF-vdW": 2.8}, "one_density_is_within_0.05_eV_of_the_lowest_in_every_method": true, "energy_of_each_added_molecule_eV": {"from 2.80 to 3.20 per nm²": {"rev-vdW-DF2": -3.0, "r²SCAN+rVV10": -3.7, "optB88-vdW": -3.9, "BEEF-vdW": -2.5}, "from 3.20 to 3.74 per nm²": {"rev-vdW-DF2": -3.6, "r²SCAN+rVV10": -4.1, "optB88-vdW": -4.4, "BEEF-vdW": -3.7}}, "note": "An added molecule's energy is a small difference between two layers, which magnifies their errors several times."}, "structure_of_one_layer": {"molecules_per_nm²": 3.2, "cell_Å": [[-5.799, 7.456, 0.0], [-5.799, -3.314, 0.0], [0.0, 0.0, 42.0]], "atoms_Å": ["Ti -6.21 -1.24 1.00 held", "N -4.14 -0.83 1.00 held", "Ti -4.14 -0.83 3.11 held", "N -2.07 -0.41 3.11 held", "Ti -2.06 -0.42 5.24", "N 0.01 -0.00 5.26", "Ti 0.00 0.01 7.36", "N -2.89 3.74 7.36", "Ti -4.56 1.24 1.00 held", "N -2.49 1.66 1.00 held", "Ti -2.49 1.66 3.11 held", "N -6.21 -1.24 3.11 held", "Ti -6.23 -1.26 5.20", "N -4.14 -0.83 5.25", "Ti -4.14 -0.82 7.26", "N -7.05 2.87 7.33", "Ti -9.53 4.56 1.00 held", "N -7.46 4.97 1.00 held", "Ti -7.46 4.97 3.11 held", "N -5.38 5.38 3.11 held", "Ti -5.41 5.38 5.23", "N -9.11 2.48 5.25", "Ti -9.11 2.49 7.23", "N -6.21 -1.24 7.24", "Ti -2.07 -0.41 1.00 held", "N 0.00 0.00 1.00 held", "Ti 0.00 0.00 3.11 held", "N -9.53 4.56 3.11 held", "Ti -9.52 4.56 5.24", "N -7.46 4.97 5.27", "Ti -7.46 4.97 7.38", "N -4.56 1.24 7.37", "Ti -7.04 2.90 1.00 held", "N -4.97 3.31 1.00 held", "Ti -4.97 3.31 3.11 held", "N -2.90 3.73 3.11 held", "Ti -2.92 3.71 5.23", "N -6.63 0.83 5.25", "Ti -6.62 0.82 7.24", "N -9.53 4.56 7.36", "Ti -5.38 5.38 1.00 held", "N -9.11 2.49 1.00 held", "Ti -9.11 2.49 3.11 held", "N -7.04 2.90 3.11 held", "Ti -7.02 2.92 5.23", "N -4.97 3.32 5.26", "Ti -4.97 3.31 7.37", "N -2.08 -0.42 7.35", "Ti -2.90 3.73 1.00 held", "N -6.63 0.83 1.00 held", "Ti -6.63 0.83 3.11 held", "N -4.56 1.24 3.11 held", "Ti -4.54 1.26 5.23", "N -2.49 1.65 5.26", "Ti -2.50 1.66 7.36", "N -5.38 5.41 7.33", "O -5.15 3.51 9.45", "S -6.24 4.07 10.30", "O -5.76 4.92 11.36", "O -7.31 4.73 9.48", "C -6.99 2.62 11.03", "C -8.06 2.97 12.06", "C -8.33 1.78 12.96", "F -8.86 0.72 12.24", "F -7.15 1.33 13.52", "C -9.29 2.12 14.15", "F -8.60 2.98 14.96", "F -10.39 2.78 13.66", "C -9.80 0.89 14.99", "F -10.75 0.25 14.25", "F -8.75 0.05 15.21", "C -10.42 1.27 16.38", "F -11.46 2.13 16.16", "F -9.47 1.90 17.13", "C -10.96 0.06 17.23", "F -9.90 -0.74 17.56", "F -11.84 -0.65 16.46", "C -11.68 0.47 18.56", "F -10.81 1.19 19.33", "F -12.76 1.24 18.27", "C -12.18 -0.75 19.42", "F -11.09 -1.40 19.94", "F -12.88 -1.61 18.64", "C -13.10 -0.38 20.63", "F -12.49 0.49 21.46", "F -14.27 0.16 20.21", "F -13.38 -1.51 21.31", "H -7.38 2.00 10.20", "H -6.14 2.08 11.49", "H -7.70 3.79 12.70", "H -9.00 3.28 11.58", "O -7.97 -1.63 9.45", "S -6.58 -1.74 10.02", "O -5.89 -2.96 9.48", "O -5.80 -0.51 9.89", "C -6.83 -2.02 11.75", "C -7.66 -3.26 12.08", "C -8.39 -2.99 13.38", "F -7.54 -2.39 14.29", "F -9.43 -2.10 13.15", "C -8.98 -4.25 14.08", "F -9.58 -5.04 13.13", "F -7.94 -4.96 14.61", "C -10.05 -3.90 15.19", "F -9.63 -2.78 15.86", "F -11.21 -3.62 14.53", "C -10.34 -5.00 16.25", "F -9.17 -5.34 16.87", "F -10.83 -6.09 15.60", "C -11.36 -4.57 17.36", "F -12.44 -3.97 16.79", "F -10.74 -3.67 18.17", "C -11.88 -5.77 18.24", "F -12.86 -6.42 17.54", "F -10.86 -6.64 18.48", "C -12.46 -5.32 19.62", "F -13.34 -4.29 19.42", "F -11.44 -4.89 20.41", "C -13.22 -6.43 20.41", "F -14.33 -6.84 19.77", "F -12.41 -7.50 20.61", "F -13.58 -5.93 21.62", "H -5.83 -2.05 12.20", "H -7.33 -1.09 12.08", "H -8.42 -3.46 11.30", "H -7.02 -4.15 12.16"]}, "run_times": ["rev-vdW-DF2 relaxation of a molecule in VASP, with the learned potential PET-MAD-S choosing the steps, 3 runs (36 atoms): 554 to 1,291 s each on 32 vCPUs (AMD EPYC).", "single points of a molecule in VASP, in rev-vdW-DF2, optB88-vdW, BEEF-vdW (36 atoms): 1,272 s on 32 vCPUs (AMD EPYC).", "single points of a molecule in VASP, in r²SCAN+rVV10 (36 atoms): 409 s on 32 vCPUs (Intel Xeon).", "rev-vdW-DF2 relaxation of a molecule in VASP, with the learned potential PET-MAD-S choosing the steps (2 atoms): 160 s on 8 vCPUs (AMD EPYC).", "single points of a molecule in VASP, in rev-vdW-DF2, optB88-vdW, BEEF-vdW (2 atoms): 206 s on 8 vCPUs (AMD EPYC).", "single points of a molecule in VASP, in r²SCAN+rVV10 (2 atoms): 183 s on 8 vCPUs (AMD EPYC).", "search over packings with the learned potential PET-MAD-S and D3, 2 runs (118 to 126 atoms): 478 to 764 s each on 32 vCPUs (AMD EPYC, Intel Xeon).", "rev-vdW-DF2 relaxation in VASP, with the learned potential PET-MAD-S choosing the steps, 11 runs (56 to 126 atoms): 2,095 to 16,339 s each on 32 vCPUs (AMD EPYC, Intel Xeon).", "rev-vdW-DF2 relaxation in VASP, with the learned potential PET-MAD-S choosing the steps, 6 runs (32 to 48 atoms): 1,388 to 3,777 s each on 16 vCPUs (AMD EPYC).", "single points in VASP, in rev-vdW-DF2, optB88-vdW, BEEF-vdW, 6 runs (56 to 126 atoms): 3,021 to 7,702 s each on 32 vCPUs (AMD EPYC, Intel Xeon).", "single points in VASP, in rev-vdW-DF2, optB88-vdW, BEEF-vdW, 4 runs (32 to 48 atoms): 2,397 to 7,502 s each on 16 vCPUs (AMD EPYC, Intel Xeon).", "single points in VASP, in r²SCAN+rVV10, 6 runs (32 to 126 atoms): 4,463 to 16,100 s each on 32 vCPUs (AMD EPYC, Intel Xeon).", "single points in VASP, in rev-vdW-DF2, with spin, 3 runs (67 to 126 atoms): 1,507 to 3,303 s each on 32 vCPUs (AMD EPYC, Intel Xeon).", "search over packings with the learned potential PET-MAD-S and D3 (67 atoms): 458 s on 16 vCPUs (AMD EPYC)."]}